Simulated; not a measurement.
{"formula": "Ba3GdRe2O9", "space_group": "P6_3/mmc", "property": "magnetic ground state among collinear orders", "method": {"name": "r²SCAN", "program": "dft", "known_error": "On compounds whose moments are Gd's in our tests, it told rightly whether a magnet has a net moment or is an antiferromagnet in 74 of 88, and gave a net moment to 14 of the 68 antiferromagnets. Its competing phases and elements may have used any of our builds. Put on one zero, their energies agreed within 0.13 meV per atom in nine of ten, but about one magnetic run in fifty ended in another state."}, "notes": ["The moments are spins alone, and a site's is that within a sphere whose radius is about 0.4 of its atom's shortest bond. That holds only a third to three quarters of a 4d or 5d ion's spin.", "A label such as O2 counts that element's sites, in the structure's order.", "The values with spin–orbit coupling rest on a further run, with no atom moved and the spins started along c. All the others leave it out.", "Without a U, r²SCAN can turn an insulating oxide or halide with moments into a metal.", "The magnetic orders were compared without spin–orbit coupling, which is strong on Re, and can change which is lowest.", "r²SCAN can give a metal moments that are too large, or that the real one lacks, and can choose the wrong order."], "caution": "Some of these results are doubtful; see the notes after them.", "values": {"magnetic_order": "antiferromagnetic", "kind_of_order_is_decided_in_this_method": true, "net_moment_μB_per_formula_unit": 0.0, "site_moments_μB": {"Gd": [6.8, -6.8], "Re": [0.74, -0.74], "O2": [0.05, -0.05]}, "with_spin_orbit": {"sizes_of_spin_moments_μB": {"Gd": 6.77, "Re": 0.73}}, "without_it_on_the_same_k_points": {"sizes_of_spin_moments_μB": {"Gd": 6.8, "Re": 0.74}}, "list_of_orders": [{"order": "the ground state's order (spins opposed in all of the Re–Re pairs at 2.47 Å, none at 5.90 Å, all of the Gd–Gd pairs at 7.26 Å and all of the Gd–Re pairs at 4.20 Å)", "energy_meV_per_magnetic_atom": -17.3}, {"order": "spins opposed in all of the Re–Re pairs at 2.47 Å, none at 5.90 Å, none of the Gd–Gd pairs at 7.26 Å and half of the Gd–Re pairs at 4.20 Å", "energy_meV_per_magnetic_atom": -12.9}, {"order": "spins opposed in all of the Re–Re pairs at 2.47 Å, all at 5.90 Å, none of the Gd–Gd pairs at 7.26 Å and half of the Gd–Re pairs at 4.20 Å", "energy_meV_per_magnetic_atom": -9.7}, {"order": "Gd opposed to Re (spins opposed in none of the Re–Re pairs at 2.47 Å, none at 5.90 Å, none of the Gd–Gd pairs at 7.26 Å and all of the Gd–Re pairs at 4.20 Å)", "energy_meV_per_magnetic_atom": -7.5}, {"order": "parallel spins", "energy_meV_per_magnetic_atom": 0}]}, "structure": {"cell": {"a": 5.974, "c": 14.462}, "sites": [["Ba", "2b", 0, 0, 0.25], ["Ba", "4f", "1/3", "2/3", 0.1017], ["Gd", "2a", 0, 0, 0], ["Re", "4f", "1/3", "2/3", 0.6652], ["O", "6h", 0.5054, 0.0108, 0.25], ["O", "12k", 0.1767, 0.3534, 0.5915]], "relaxed_in": "r²SCAN", "starting_structure": "a guess, made by putting other elements into another crystal's structure, and relaxing or resizing it with learned potentials"}, "ground_state": {"method": "r²SCAN", "program": "dft", "energy_above_hull_meV_per_atom": 10}, "notes_on_the_results": {"notes": ["By their coarse meshes of k-points, the list's energies can be several meV off.", "Re spins are opposed in all of the Re–Re pairs at 2.45 Å. Gd spins are parallel out to 5.97 Å, and opposed in all of the Gd–Gd pairs at 7.23 Å and in all at 9.38 Å. The spins form alternating (001) layers, 2.5 Å apart.", "This is the lowest state found from 19 collinear starts. The list's distances and energies, per Gd or Re atom, are from rougher runs with fewer k-points, on the structure relaxed from parallel spins. With the two compared states relaxed and with the full k-points, this state lies 19.5 meV per Gd or Re atom below parallel spins. The list leaves out further states, from −9.7 up.", "The Re ions lie on a symmetry axis and, by a rough count from the net moment, may have their d level partly filled, and no run started from a Jahn–Teller distortion that alternates from ion to ion. So r²SCAN could have missed a gap that needs such a distortion, or an order of the orbitals or charges.", "The ground state's Fermi level lies about 0.2 eV below a gap of about 0.6 eV, with 2 holes between them for every 30 atoms."]}}